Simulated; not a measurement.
{"series": "Thermal ALD on C54-TiSi₂(131) from TiI4", "what_changes": "the co-reactant", "about": "These values are gathered from the members' own records, and the series may have further members that aren't given here. A pair of members is compared in the methods that have both. The methods disagree on it if two put it in opposite orders, each by more than any stated margin, and it's otherwise too close to tell if one is within that margin. Signs are counted likewise. A percentage is null where the mean size is within the margin. Agreement between methods doesn't show that they're right.", "quantities": [{"quantity": "the lowest temperature at which the film grows, limited or not, in K", "methods_and_checks": ["Our own mean-field simulations of thermal ALD on one face of the film, every 25 °C from 50 to 650 °C, with rate constants from plane-wave DFT: rev-vdW-DF2's structures and vibrations, and each functional's single points. The model has only the film's own surface and buries free carbon only where a quantity says so, so it can miss the decomposition that ends a real window. It assumes that by-products never return, so that an uphill cycle can run, that a dose of Si or B limits itself, and that just one layer of a compound film can react in a cycle, and mixes freely. It also assumes that H and a co-reactant's own species don't crowd the precursor's, though in DFT's layers they do. Many windows rest on that, so a note gives rev-vdW-DF2's value with shared crowding where it differs. Each cycle has its own list of steps, whose choice can change a carbon-bearing precursor's growth hundreds of times, and decide whether there is any. A full layer can jam, since a step's products need their whole size in it, which can give a false lack of growth. Growth can be very sensitive to those sizes: making one residue 7% smaller cut one cycle's a hundredfold, and giving fragments that differ only in H their own sizes, in place of one, moved some onsets by over 200 K, in several functionals alike. Growth counts as the film's where it's near its composition, the precursor doesn't go on depositing with its residues, and no one foreign solid stays favoured, with over one atom a nm² of its foreign elements on the face, through all the doses (in unlimited growth, the precursor's) of the last cycle, or of most of the last ones where they swing. One usually is after some dose, so a real film may be impure. Growth doesn't count as self-limited where a longer dose of the precursor, or of a co-reactant with Al or Zn, was found to raise the deposit steeply, to several layers. All four functionals put every checked deposition from a halide, a carbonyl or RuO4 too far uphill, by about half of its enthalpy's mean size, so a lack of growth, or etching, may be false even where they agree. This model missed our pass mark against published processes (70% of each outcome right, and temperatures within 50 K, better than guessing their median and 75% in order). So did an earlier version, whose cases guided its changes. It ran at its own doses, on flat faces, and is fitted to no case, but wasn't built blind to any. Growth counted, self-limited or not, at any temperature that the paper tried, unless one foreign solid stayed favoured. The figures are rev-vdW-DF2's. Its new cases are too few for a pass. Of 6 processes that grew the metal, it grew it in 3, but all of those are just old cases with one more dose. In 6 that grew an oxide or a nitride, it grew no metal, but nothing else either. For 7 precursors, its temperatures of decomposition were a mean 219 K from the published ones (42% of the absolute temperature; +162 K with its sign), or 120 K (23%; +40 K) if their carbon can become graphite, against 85 K for guessing their median. Many of the published ones are only upper bounds, and one is disputed. On the old cases, which are no test of the changes, it grew the metal in 19 of the 24 that did (RPBE in 4, and rev-vdW-DF2 in 2 if every adsorbate crowds every other), and wrongly in 3 of the 11 that didn't. It was off by 78 K (16%; +58 K) in 18 lowest reported temperatures of growth, against 47 K for guessing, and by 267 K (50%; +255 K) in 8 of decomposition, or 126 K (24%; +37 K) with graphite, against 86 K. Temperatures outside 50 to 650 °C count as those ends, and without graphite 9 of the 15 precursors didn't decompose below 650 °C. Most of the processes that grew the metal burn the ligands of Ru, Rh or Ir, and none confirms the model's growth from a chloride, or of a silicide or an aluminide. The model also missed our pass mark on published processes for Co, Cu, Ni, Pt, W and four nitrides, with no silicide or aluminide among them. They were listed beforehand, but the model was then changed after runs on closely related cycles, and a few weren't calculated. In rev-vdW-DF2 it grew the metal in 13 of 15 that did (7 if every adsorbate crowds every other, and 4 in RPBE), though two of those were only a Cu precursor's own decomposition. The count stayed at 13 until more of nitrogen's steps were added, which made it 14, but that came after these results had been seen, so the gain is no test. It grew the metal in just 2 of 12 more that had been set aside as poorer tests. It grew a conducting nitride in 2 of 10 that did, and only from 450 °C. Of 28 that gave an oxide, another nitride or nothing, it wrongly grew the conductor in 11 (4 with that crowding), and nothing in 14. With O₂ or O₃ as the only co-reactant, all 12 processes of Co, Cu, Ni and W really gave oxides, but it gave the metal in 7. It was off by a mean 122 K (23% of the absolute temperature; +89 K with its sign) in 11 lowest reported temperatures of growth, most of all on the nitrides, against 79 K for guessing their median. In 11 temperatures of decomposition, many only bounds and none on Cu or Ni, it was off by 264 K (51%; +264 K), or 135 K (26%; +84 K) with graphite, against 66 K. Those figures count as 650 °C the 2 that didn't grow below that, and the 7 that didn't decompose (1 with graphite)."], "members": [{"member": "Si2Cl6 and then H2", "note": "None up to 923 K in rev-vdW-DF2, r²SCAN+rVV10, optB88-vdW and RPBE. Up to 400 °C the film is etched as TiI3 (which is assumed to be as volatile as TiBr3) in only some functionals (400 °C in r²SCAN+rVV10; 325 to 400 °C in RPBE), so that may be their error."}, {"member": "Si2H6", "note": "With shared crowding, none. Up to 400 °C the film is etched as TiI3 (which is assumed to be as volatile as TiBr3) in only some functionals (375 to 400 °C in RPBE), so that may be their error. At 300 to 325 °C in rev-vdW-DF2 the face grows under a layer of TiI3*, whose volatility is assumed and whose size is rough, so that growth may be false. Near or below the simulated amounts of Si*, DFT's layers rebuild the face or react, so their saturation is unsure, and a real face may go on reacting.", "rev-vdW-DF2": 573.0, "r²SCAN+rVV10": 648.0, "optB88-vdW": 598.0, "RPBE": 523.0}, {"member": "Si3H8", "note": "With shared crowding, 698 K. Up to 400 °C the film is etched as TiI3 (which is assumed to be as volatile as TiBr3) in only some functionals (375 to 400 °C in RPBE), so that may be their error. At 325 °C in rev-vdW-DF2 the face grows under a layer of TiI3*, whose volatility is assumed and whose size is rough, so that growth may be false.", "rev-vdW-DF2": 598.0, "r²SCAN+rVV10": 648.0, "optB88-vdW": 598.0, "RPBE": 523.0}, {"member": "SiCl4 and then H2", "note": "None up to 923 K in r²SCAN+rVV10, optB88-vdW and RPBE. With shared crowding, none. Up to 400 °C the film is etched as TiI3 (which is assumed to be as volatile as TiBr3) in only some functionals (400 °C in r²SCAN+rVV10; 325 to 400 °C in RPBE), so that may be their error. Whether the film grows up to 400 °C in rev-vdW-DF2 is reversed if a metal atom can join or leave the film with one halogen, as at a kink.", "rev-vdW-DF2": 698.0}, {"member": "SiH2Cl2", "note": "With shared crowding, 698 K. TiI3 (which is assumed to be as volatile as TiBr3) leaves as fast as its vapour pressure in the model allows at 200 °C in r²SCAN+rVV10. That rate is an upper bound, and the pressure can be several powers of ten off, so any etching, onset or end of growth there is unsure. Up to 400 °C the film is etched as TiI3 (which is assumed to be as volatile as TiBr3) in only some functionals (375 to 400 °C in RPBE), so that may be their error. Near or below the simulated amounts of Si*, DFT's layers rebuild the face or react, so their saturation is unsure, and a real face may go on reacting.", "rev-vdW-DF2": 598.0, "r²SCAN+rVV10": 623.0, "optB88-vdW": 573.0, "RPBE": 523.0}, {"member": "SiH2I2", "note": "With shared crowding, 698 K. Up to 400 °C the film is etched as TiI3 (which is assumed to be as volatile as TiBr3) in only some functionals (375 to 400 °C in RPBE), so that may be their error. Near or below the simulated amounts of Si*, DFT's layers rebuild the face or react, so their saturation is unsure, and a real face may go on reacting.", "rev-vdW-DF2": 623.0, "r²SCAN+rVV10": 648.0, "optB88-vdW": 623.0, "RPBE": 548.0}, {"member": "SiH3CH3", "note": "None up to 923 K in rev-vdW-DF2, r²SCAN+rVV10, optB88-vdW and RPBE. Up to 400 °C the film is etched as TiI3 (which is assumed to be as volatile as TiBr3) in only some functionals (375 to 400 °C in RPBE), so that may be their error. Near or below the simulated amounts of Si*, DFT's layers rebuild the face or react, so their saturation is unsure, and a real face may go on reacting."}, {"member": "SiH3Cl", "note": "With shared crowding, none. TiI3 (which is assumed to be as volatile as TiBr3) leaves as fast as its vapour pressure in the model allows at 200 to 225 °C in r²SCAN+rVV10. That rate is an upper bound, and the pressure can be several powers of ten off, so any etching, onset or end of growth there is unsure. Up to 400 °C the film is etched as TiI3 (which is assumed to be as volatile as TiBr3) in only some functionals (375 to 400 °C in RPBE), so that may be their error. Near or below the simulated amounts of Si*, DFT's layers rebuild the face or react, so their saturation is unsure, and a real face may go on reacting.", "rev-vdW-DF2": 548.0, "r²SCAN+rVV10": 748.0, "optB88-vdW": 748.0, "RPBE": 548.0}, {"member": "SiH3N(CH3)2", "note": "None up to 923 K in rev-vdW-DF2, r²SCAN+rVV10 and optB88-vdW. With shared crowding, 698 K. The cycles already deposit from 723 K in optB88-vdW (solid C), and only the favouring of that solid keeps this from counting. How much of it would form wasn't calculated. Up to 400 °C the film is etched as TiI3 (which is assumed to be as volatile as TiBr3) in only some functionals (375 to 400 °C in RPBE), so that may be their error. Near or below the simulated amounts of Si*, DFT's layers rebuild the face or react, so their saturation is unsure, and a real face may go on reacting.", "RPBE": 523.0}, {"member": "SiH4", "note": "With shared crowding, none. Up to 400 °C the film is etched as TiI3 (which is assumed to be as volatile as TiBr3) in only some functionals (375 to 400 °C in RPBE), so that may be their error. Near or below the simulated amounts of Si*, DFT's layers rebuild the face or react, so their saturation is unsure, and a real face may go on reacting.", "rev-vdW-DF2": 598.0, "r²SCAN+rVV10": 648.0, "optB88-vdW": 573.0, "RPBE": 523.0}, {"member": "SiH4 and then H2", "note": "With shared crowding, none. Up to 400 °C the film is etched as TiI3 (which is assumed to be as volatile as TiBr3) in only some functionals (375 to 400 °C in RPBE), so that may be their error. Near or below the simulated amounts of Si*, DFT's layers rebuild the face or react, so their saturation is unsure, and a real face may go on reacting.", "rev-vdW-DF2": 573.0, "r²SCAN+rVV10": 623.0, "optB88-vdW": 573.0, "RPBE": 523.0}, {"member": "SiHCl3 and then H2", "note": "None up to 923 K in optB88-vdW and RPBE. With shared crowding, 623 K. TiI3 (which is assumed to be as volatile as TiBr3) leaves as fast as its vapour pressure in the model allows at 200 °C in optB88-vdW. That rate is an upper bound, and the pressure can be several powers of ten off, so any etching, onset or end of growth there is unsure. Up to 400 °C the film is etched as TiCl4 in only some functionals (400 °C in rev-vdW-DF2; 325 to 400 °C in optB88-vdW), so that may be their error. Up to 400 °C the film is etched as TiI3 (which is assumed to be as volatile as TiBr3) in only some functionals (325 to 400 °C in RPBE), so that may be their error.", "rev-vdW-DF2": 548.0, "r²SCAN+rVV10": 598.0}], "agreement": {"margin": 25.0, "all methods but RPBE": {"on_each_member's_sign": {"agree": 8, "disagree": 0}, "on_each_pair's_order": {"agree": 3, "disagree": 4, "too_close_to_tell": 21}}, "all methods": {"on_each_member's_sign": {"agree": 8, "disagree": 0}, "on_each_pair's_order": {"agree": 3, "disagree": 4, "too_close_to_tell": 21}}, "r²SCAN+rVV10 against rev-vdW-DF2": {"on_each_member's_sign": {"agree": 8, "disagree": 0}, "on_each_pair's_order": {"agree": 3, "disagree": 4, "too_close_to_tell": 21}, "mean_difference": 65.6, "mean_absolute_difference_as_percent_of_the_mean_size": 11.3, "mean_absolute_difference_in_changes_between_members_as_percent_of_their_mean_size": 168.6}, "optB88-vdW against rev-vdW-DF2": {"on_each_member's_sign": {"agree": 7, "disagree": 0}, "on_each_pair's_order": {"agree": 1, "disagree": 4, "too_close_to_tell": 16}, "mean_difference": 25.0, "mean_absolute_difference_as_percent_of_the_mean_size": 6.7, "mean_absolute_difference_in_changes_between_members_as_percent_of_their_mean_size": 258.3}, "RPBE against rev-vdW-DF2": {"on_each_member's_sign": {"agree": 7, "disagree": 0}, "on_each_pair's_order": {"agree": 0, "disagree": 0, "too_close_to_tell": 21}, "mean_difference": -57.1, "mean_absolute_difference_as_percent_of_the_mean_size": 9.7}}}, {"quantity": "the width of the film's window of self-limited growth up to 400 °C, in K (25 for each temperature in it)", "methods_and_checks": ["Our own mean-field simulations of thermal ALD on one face of the film, every 25 °C from 50 to 650 °C, with rate constants from plane-wave DFT: rev-vdW-DF2's structures and vibrations, and each functional's single points. The model has only the film's own surface and buries free carbon only where a quantity says so, so it can miss the decomposition that ends a real window. It assumes that by-products never return, so that an uphill cycle can run, that a dose of Si or B limits itself, and that just one layer of a compound film can react in a cycle, and mixes freely. It also assumes that H and a co-reactant's own species don't crowd the precursor's, though in DFT's layers they do. Many windows rest on that, so a note gives rev-vdW-DF2's value with shared crowding where it differs. Each cycle has its own list of steps, whose choice can change a carbon-bearing precursor's growth hundreds of times, and decide whether there is any. A full layer can jam, since a step's products need their whole size in it, which can give a false lack of growth. Growth can be very sensitive to those sizes: making one residue 7% smaller cut one cycle's a hundredfold, and giving fragments that differ only in H their own sizes, in place of one, moved some onsets by over 200 K, in several functionals alike. Growth counts as the film's where it's near its composition, the precursor doesn't go on depositing with its residues, and no one foreign solid stays favoured, with over one atom a nm² of its foreign elements on the face, through all the doses (in unlimited growth, the precursor's) of the last cycle, or of most of the last ones where they swing. One usually is after some dose, so a real film may be impure. Growth doesn't count as self-limited where a longer dose of the precursor, or of a co-reactant with Al or Zn, was found to raise the deposit steeply, to several layers. All four functionals put every checked deposition from a halide, a carbonyl or RuO4 too far uphill, by about half of its enthalpy's mean size, so a lack of growth, or etching, may be false even where they agree. This model missed our pass mark against published processes (70% of each outcome right, and temperatures within 50 K, better than guessing their median and 75% in order). So did an earlier version, whose cases guided its changes. It ran at its own doses, on flat faces, and is fitted to no case, but wasn't built blind to any. Growth counted, self-limited or not, at any temperature that the paper tried, unless one foreign solid stayed favoured. The figures are rev-vdW-DF2's. Its new cases are too few for a pass. Of 6 processes that grew the metal, it grew it in 3, but all of those are just old cases with one more dose. In 6 that grew an oxide or a nitride, it grew no metal, but nothing else either. For 7 precursors, its temperatures of decomposition were a mean 219 K from the published ones (42% of the absolute temperature; +162 K with its sign), or 120 K (23%; +40 K) if their carbon can become graphite, against 85 K for guessing their median. Many of the published ones are only upper bounds, and one is disputed. On the old cases, which are no test of the changes, it grew the metal in 19 of the 24 that did (RPBE in 4, and rev-vdW-DF2 in 2 if every adsorbate crowds every other), and wrongly in 3 of the 11 that didn't. It was off by 78 K (16%; +58 K) in 18 lowest reported temperatures of growth, against 47 K for guessing, and by 267 K (50%; +255 K) in 8 of decomposition, or 126 K (24%; +37 K) with graphite, against 86 K. Temperatures outside 50 to 650 °C count as those ends, and without graphite 9 of the 15 precursors didn't decompose below 650 °C. Most of the processes that grew the metal burn the ligands of Ru, Rh or Ir, and none confirms the model's growth from a chloride, or of a silicide or an aluminide. The model also missed our pass mark on published processes for Co, Cu, Ni, Pt, W and four nitrides, with no silicide or aluminide among them. They were listed beforehand, but the model was then changed after runs on closely related cycles, and a few weren't calculated. In rev-vdW-DF2 it grew the metal in 13 of 15 that did (7 if every adsorbate crowds every other, and 4 in RPBE), though two of those were only a Cu precursor's own decomposition. The count stayed at 13 until more of nitrogen's steps were added, which made it 14, but that came after these results had been seen, so the gain is no test. It grew the metal in just 2 of 12 more that had been set aside as poorer tests. It grew a conducting nitride in 2 of 10 that did, and only from 450 °C. Of 28 that gave an oxide, another nitride or nothing, it wrongly grew the conductor in 11 (4 with that crowding), and nothing in 14. With O₂ or O₃ as the only co-reactant, all 12 processes of Co, Cu, Ni and W really gave oxides, but it gave the metal in 7. It was off by a mean 122 K (23% of the absolute temperature; +89 K with its sign) in 11 lowest reported temperatures of growth, most of all on the nitrides, against 79 K for guessing their median. In 11 temperatures of decomposition, many only bounds and none on Cu or Ni, it was off by 264 K (51%; +264 K), or 135 K (26%; +84 K) with graphite, against 66 K. Those figures count as 650 °C the 2 that didn't grow below that, and the 7 that didn't decompose (1 with graphite)."], "members": [{"member": "Si2Cl6 and then H2", "note": "Up to 400 °C the film is etched as TiI3 (which is assumed to be as volatile as TiBr3) in only some functionals (400 °C in r²SCAN+rVV10; 325 to 400 °C in RPBE), so that may be their error.", "rev-vdW-DF2": 0.0, "r²SCAN+rVV10": 0.0, "optB88-vdW": 0.0, "RPBE": 0.0}, {"member": "Si2H6", "note": "With shared crowding, 0 K. Up to 400 °C the film is etched as TiI3 (which is assumed to be as volatile as TiBr3) in only some functionals (375 to 400 °C in RPBE), so that may be their error. At 300 to 325 °C in rev-vdW-DF2 the face grows under a layer of TiI3*, whose volatility is assumed and whose size is rough, so that growth may be false. Near or below the simulated amounts of Si*, DFT's layers rebuild the face or react, so their saturation is unsure, and a real face may go on reacting."}, {"member": "Si3H8", "note": "With shared crowding, 0 K. Up to 400 °C the film is etched as TiI3 (which is assumed to be as volatile as TiBr3) in only some functionals (375 to 400 °C in RPBE), so that may be their error. At 325 °C in rev-vdW-DF2 the face grows under a layer of TiI3*, whose volatility is assumed and whose size is rough, so that growth may be false."}, {"member": "SiCl4 and then H2", "note": "Up to 400 °C the film is etched as TiI3 (which is assumed to be as volatile as TiBr3) in only some functionals (400 °C in r²SCAN+rVV10; 325 to 400 °C in RPBE), so that may be their error. Whether the film grows up to 400 °C in rev-vdW-DF2 is reversed if a metal atom can join or leave the film with one halogen, as at a kink.", "rev-vdW-DF2": 0.0, "r²SCAN+rVV10": 0.0, "optB88-vdW": 0.0, "RPBE": 0.0}, {"member": "SiH2Cl2", "note": "With shared crowding, 0 K. TiI3 (which is assumed to be as volatile as TiBr3) leaves as fast as its vapour pressure in the model allows at 200 °C in r²SCAN+rVV10. That rate is an upper bound, and the pressure can be several powers of ten off, so any etching, onset or end of growth there is unsure. Up to 400 °C the film is etched as TiI3 (which is assumed to be as volatile as TiBr3) in only some functionals (375 to 400 °C in RPBE), so that may be their error. Near or below the simulated amounts of Si*, DFT's layers rebuild the face or react, so their saturation is unsure, and a real face may go on reacting."}, {"member": "SiH2I2", "note": "With shared crowding, 0 K. Up to 400 °C the film is etched as TiI3 (which is assumed to be as volatile as TiBr3) in only some functionals (375 to 400 °C in RPBE), so that may be their error. Near or below the simulated amounts of Si*, DFT's layers rebuild the face or react, so their saturation is unsure, and a real face may go on reacting."}, {"member": "SiH3CH3", "note": "Up to 400 °C the film is etched as TiI3 (which is assumed to be as volatile as TiBr3) in only some functionals (375 to 400 °C in RPBE), so that may be their error. Near or below the simulated amounts of Si*, DFT's layers rebuild the face or react, so their saturation is unsure, and a real face may go on reacting.", "rev-vdW-DF2": 0.0, "r²SCAN+rVV10": 0.0, "optB88-vdW": 0.0, "RPBE": 0.0}, {"member": "SiH3Cl", "note": "With shared crowding, 0 K. TiI3 (which is assumed to be as volatile as TiBr3) leaves as fast as its vapour pressure in the model allows at 200 to 225 °C in r²SCAN+rVV10. That rate is an upper bound, and the pressure can be several powers of ten off, so any etching, onset or end of growth there is unsure. Up to 400 °C the film is etched as TiI3 (which is assumed to be as volatile as TiBr3) in only some functionals (375 to 400 °C in RPBE), so that may be their error. Near or below the simulated amounts of Si*, DFT's layers rebuild the face or react, so their saturation is unsure, and a real face may go on reacting.", "r²SCAN+rVV10": 0.0, "optB88-vdW": 0.0}, {"member": "SiH3N(CH3)2", "note": "Up to 400 °C the film is etched as TiI3 (which is assumed to be as volatile as TiBr3) in only some functionals (375 to 400 °C in RPBE), so that may be their error. Near or below the simulated amounts of Si*, DFT's layers rebuild the face or react, so their saturation is unsure, and a real face may go on reacting.", "rev-vdW-DF2": 0.0, "r²SCAN+rVV10": 0.0, "optB88-vdW": 0.0}, {"member": "SiH4", "note": "With shared crowding, 0 K. Up to 400 °C the film is etched as TiI3 (which is assumed to be as volatile as TiBr3) in only some functionals (375 to 400 °C in RPBE), so that may be their error. Near or below the simulated amounts of Si*, DFT's layers rebuild the face or react, so their saturation is unsure, and a real face may go on reacting."}, {"member": "SiH4 and then H2", "note": "With shared crowding, 0 K. Up to 400 °C the film is etched as TiI3 (which is assumed to be as volatile as TiBr3) in only some functionals (375 to 400 °C in RPBE), so that may be their error. Near or below the simulated amounts of Si*, DFT's layers rebuild the face or react, so their saturation is unsure, and a real face may go on reacting."}, {"member": "SiHCl3 and then H2", "note": "With shared crowding, 75 K. TiI3 (which is assumed to be as volatile as TiBr3) leaves as fast as its vapour pressure in the model allows at 200 °C in optB88-vdW. That rate is an upper bound, and the pressure can be several powers of ten off, so any etching, onset or end of growth there is unsure. Up to 400 °C the film is etched as TiCl4 in only some functionals (400 °C in rev-vdW-DF2; 325 to 400 °C in optB88-vdW), so that may be their error. Up to 400 °C the film is etched as TiI3 (which is assumed to be as volatile as TiBr3) in only some functionals (325 to 400 °C in RPBE), so that may be their error.", "optB88-vdW": 0.0, "RPBE": 0.0}]}]}